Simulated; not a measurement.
{"property": "nucleation of a metal on a surface: a small cluster, flat against heaped", "metal": "Al", "atoms": 6, "substrate": "monolayer MoS₂", "series": ["Al clusters on monolayer MoS₂, by the number of atoms", "Clusters of 6 atoms on monolayer MoS₂, by the metal", "Clusters of 6 Al atoms, by the substrate"], "slab": "It's one free-standing layer. Its cell has 48 atoms.", "method": "Plane-wave PAW DFT, with a dipole correction, a 2×2 k-mesh and 0.03 eV of Gaussian smearing, from which the energies are extrapolated to none. r²SCAN+rVV10 (cutoff 450 eV) chose the structures. PBEsol (420 eV) and rev-vdW-DF2 (420 eV) relaxed those again wherever they give a value, with no wider search. Each of these has its own lattice constant. HSE06+D3(BJ) (420 eV) gives single points on r²SCAN+rVV10's structures. In the DFT code each final energy had a search for lower electronic states with collinear spins, which doesn't try every magnetic order. There is no spin–orbit, zero-point or thermal term, and no vibrations were calculated. The free atom is in each method's lowest state, which needn't be the real atom's.", "search": "The learned potentials PET-MAD-S v1.6.0 and PET-OMat-S v1.0.0 (with D3) and a third one relaxed 530 random, grown and altered starts, and any that split or came within 4.3 Å of its periodic image was dropped. r²SCAN+rVV10 at 450 eV on a 1×1 k-mesh shifted off Γ began to relax 22 of their low structures, and went on with 5, of which 3 had the full settings. A potential also chose some of the relaxations' steps, but every structure here ends on DFT's own forces (at most 0.06 eV/Å, or 0.08 in the other relaxed methods).", "definitions": "A cluster is heaped if an atom sits on top of others, or stands over 1.2 Å above one and clearly further from the slab, so an upright one counts. Any other is called flat, and can be tilted, puckered or even three-dimensional. Either may be a saddle. One under which a bond of the slab has parted counts apart, as reacted. Reactions, alloying and defects weren't searched for. But for their difference, the energies are of the lower of flat and heaped, and a positive binding is a gain.", "known_errors": "This method missed our own marks against measurements. In r²SCAN+rVV10, dimers' binding on metals had a median error of 47% (0.09 eV; always guessing the measured median gives 34%), too strong in 6 of 14, with the right sign in 10 of 11 changes over 0.1 eV. Lone atoms' binding, nearly all on metals, had a median error of 26% (0.53 eV; always guessing the measured median gives 15%), too strong in 21 of 26, with the right sign in 48 of 62 changes over 0.1 eV. Whether the flat cluster of six is the lower gave the observed wetting in 50 of 59 pairs, and wrongly said 'wets' in 9 and 'does not wet' in 0, while guessing that metals alone are wetted gets 50. No nitride, silica or passivated face was among these. A search of twice the effort from another seed, on 25 random pairs of this sort, ended over 0.1 eV lower for 8 of 129 structures and as much higher for 1 (by at most 1.2 eV, or 11% of that one's binding against free atoms). It found 6 forms that the first hadn't, and missed 3. With a denser mesh (and a metal one layer thicker) or a wider sheet, the binding per atom of 12 clusters of four against free atoms moved by at most 0.09 eV (2%). Heaped less flat moved by at most 0.11 eV (10% of its mean size), but for one case whose new search missed the lowest heap, by 2.0 eV.", "doubts": ["Some of these results are doubtful; see the notes after them."], "energies_eV": {"heaped less flat, for the whole cluster (positive if flat is lower)": {"r²SCAN+rVV10": -0.6, "PBEsol": -0.76, "rev-vdW-DF2": -0.32, "HSE06+D3(BJ)": -0.36}, "binding per atom, against lone adatoms": {"r²SCAN+rVV10": 0.88, "PBEsol": 0.9, "rev-vdW-DF2": 0.71, "HSE06+D3(BJ)": 0.71}, "binding of the last atom, against a lone adatom": {"r²SCAN+rVV10": 1.71, "PBEsol": 1.8, "rev-vdW-DF2": 1.35}, "energy per atom over the bulk metal": {"r²SCAN+rVV10": 1.33, "PBEsol": 1.26, "rev-vdW-DF2": 1.12}, "binding per atom, against free atoms": {"r²SCAN+rVV10": 2.41, "PBEsol": 2.55, "rev-vdW-DF2": 2.23, "HSE06+D3(BJ)": 2.42}, "binding against two clusters, of 4 and 2 atoms": {"r²SCAN+rVV10": 2.32, "PBEsol": 2.19, "rev-vdW-DF2": 1.65, "HSE06+D3(BJ)": 2.09}, "binding against two clusters, of 3 and 3 atoms": {"r²SCAN+rVV10": 2.84, "PBEsol": 2.96, "rev-vdW-DF2": 2.39}}, "agreement_on_the_sign": {"heaped less flat, for the whole cluster (positive if flat is lower)": "all 4 methods agree", "binding per atom, against lone adatoms": "all 4 methods agree"}, "structures_in_r²SCAN+rVV10": {"surface_cell_ang": [[12.69, 0.0], [6.34, 10.99]], "flat": {"shape": "planar", "raised_atoms": 0, "distances_between_neighbours_ang": [2.62, 2.65, 2.67, 2.69, 2.78, 2.82, 2.84, 2.91, 2.97], "each_atom's_nearest_in_the_slab_ang": ["S 2.34", "S 2.48", "S 2.50", "S 2.48", "S 2.43", "S 2.51"], "heights_over_the_clean_slab's_highest_atom_but_H_ang": [2.14, 2.48, 2.43, 2.35, 2.38, 2.5], "largest_move_of_a_slab_atom_but_H_ang": 0.16, "bader_charge_e": 2.14, "atoms'_Hirshfeld_moments_muB": [0.0, 0.0, 0.0, 0.0, 0.0, 0.0], "moment_of_the_cell_muB": 0.0, "highest_filled_and_lowest_empty_level_on_the_mesh_from_the_vacuum_eV": [-4.57, -4.27], "binding_within_the_cluster_lifted_off_and_frozen_eV": 11.04, "binding_of_that_frozen_cluster_to_the_slab_eV": 2.82, "distance_to_its_periodic_image_ang": 7.0, "atoms_from_its_middle_ang": ["Al 0.35 0.62 -0.24", "Al 3.07 0.17 0.10", "Al -2.53 0.34 0.05", "Al -1.02 -1.84 -0.03", "Al 1.59 -2.07 0.00", "Al -1.46 2.78 0.12"], "nearest_slab_atoms_ang": ["S 0.09 0.26 -2.54", "S 1.61 -2.46 -2.40", "S -1.47 -2.44 -2.39", "S 3.16 0.22 -2.38", "S -3.05 0.25 -2.40", "S -1.50 2.94 -2.38"]}, "heaped": {"shape": "three-dimensional", "raised_atoms": 3, "distances_between_neighbours_ang": [2.55, 2.55, 2.55, 2.57, 2.57, 2.57, 2.76, 2.76, 2.77, 2.95, 2.96, 2.96], "each_atom's_nearest_in_the_slab_ang": ["S 4.22", "S 2.58, S 2.59", "S 4.22", "S 4.21", "S 2.58, S 2.59", "S 2.58, S 2.59"], "heights_over_the_clean_slab's_highest_atom_but_H_ang": [4.09, 2.13, 4.09, 4.08, 2.13, 2.13], "largest_move_of_a_slab_atom_but_H_ang": 0.18, "bader_charge_e": 1.81, "atoms'_Hirshfeld_moments_muB": [0.0, 0.0, 0.0, 0.0, 0.0, 0.0], "moment_of_the_cell_muB": 0.0, "highest_filled_and_lowest_empty_level_on_the_mesh_from_the_vacuum_eV": [-4.99, -4.17], "binding_within_the_cluster_lifted_off_and_frozen_eV": 12.45, "binding_of_that_frozen_cluster_to_the_slab_eV": 2.01, "distance_to_its_periodic_image_ang": 9.6, "atoms_from_its_middle_ang": ["Al 1.59 -0.15 0.98", "Al 1.00 1.38 -0.98", "Al -0.92 -1.30 0.98", "Al -0.67 1.45 0.98", "Al 0.70 -1.56 -0.98", "Al -1.70 0.17 -0.98"], "nearest_slab_atoms_ang": ["S 1.58 -2.73 -3.11", "S -3.15 0.00 -3.11", "S 1.57 2.73 -3.11", "S 0.00 0.00 -2.92", "S 3.17 -0.01 -3.11", "S -1.60 -2.74 -3.11", "S -1.58 2.75 -3.11"]}}, "states_in_HSE06+D3(BJ)": {"flat": {"moment_of_the_cell_muB": 0.0, "highest_filled_and_lowest_empty_level_on_the_mesh_from_the_vacuum_eV": [-4.63, -4.14]}, "heaped": {"moment_of_the_cell_muB": 0.0, "highest_filled_and_lowest_empty_level_on_the_mesh_from_the_vacuum_eV": [-5.05, -3.96]}, "clean slab": {"band_edges_from_the_vacuum_on_a_3x3_mesh_through_Gamma_eV": [-6.38, -4.23]}, "D3's_part_of_heaped_less_flat_which_can_jump_with_coordination_eV": 0.49}, "lone_adatom": {"binding_against_the_free_atom_eV": {"r²SCAN+rVV10": 1.53, "PBEsol": 1.65, "rev-vdW-DF2": 1.52, "HSE06+D3(BJ)": 1.71}, "in_r²SCAN+rVV10": {"each_atom's_nearest_in_the_slab_ang": ["S 2.55, S 2.56, S 2.56"], "heights_over_the_clean_slab's_highest_atom_but_H_ang": [1.76], "largest_move_of_a_slab_atom_but_H_ang": 0.04, "bader_charge_e": 1.02, "atoms'_Hirshfeld_moments_muB": [0.0], "moment_of_the_cell_muB": 1.0, "work_function_eV": 3.95}}, "free_atom's_unpaired_electrons": {"r²SCAN+rVV10": 1.0, "PBEsol": 1.0, "rev-vdW-DF2": 1.0, "HSE06+D3(BJ)": 1.0}, "bulk_metal_cohesive_energy_eV": {"r²SCAN+rVV10": 3.74, "PBEsol": 3.81, "rev-vdW-DF2": 3.35}, "clean_slab_in_r²SCAN+rVV10": {"band_edges_from_the_vacuum_on_a_3x3_mesh_through_Gamma_eV": [-6.16, -4.39]}, "other_runs": "Those of the lone adatom, the clean slab and the other references are in this pair's record of two atoms, and each smaller cluster's in its own.", "notes_on_the_results": {"doubts": ["With 5 and 6 Al a learned potential gave a lower structure that came too near its periodic image, such as an endless chain, so a larger cell may hold a lower and longer shape.", "The program questioned the state or energy of the lone adatom in HSE06+D3(BJ) (changed_filling, unconfirmed_state)."]}, "run_times": ["relaxations with a learned potential, and not DFT, 5 runs (54 atoms): 1 to 27 s each on one shared H100.", "search for a cluster's structures on the learned potential PET-MAD-S v1.6.0 (54 atoms): 185 s on 8 vCPUs (AMD EPYC).", "search for a cluster's structures on the learned potential PET-OMat-S v1.0.0 (54 atoms): 225 s on 8 vCPUs (Intel Xeon).", "r²SCAN+rVV10 points of a first look at a cluster, in the DFT code, 8 runs (54 atoms): 56 to 145 s each on 8 vCPUs (AMD EPYC, Intel Xeon).", "r²SCAN+rVV10 points of a first look at a cluster (first steps chosen on PET-MAD-S v1.6.0, corrected to them), in the DFT code, 7 runs (54 atoms): 77 to 318 s each on 8 vCPUs (AMD EPYC, Intel Xeon).", "r²SCAN+rVV10 points of a first look at a cluster (first steps chosen on PET-OMat-S v1.0.0, corrected to them), in the DFT code, 7 runs (54 atoms): 78 to 183 s each on 8 vCPUs (AMD EPYC, Intel Xeon).", "r²SCAN+rVV10 points that relax a cluster, in the DFT code, 4 runs (54 atoms): 40 to 171 s each on 8 vCPUs (AMD EPYC).", "r²SCAN+rVV10 points that relax a cluster (first steps chosen on PET-OMat-S v1.0.0, corrected to them), in the DFT code (54 atoms): 60 s on 8 vCPUs (AMD EPYC).", "r²SCAN+rVV10 points that relax a cluster, with the search for lower states, in the DFT code, 3 runs (54 atoms): 195 to 762 s each on 16 vCPUs (AMD EPYC, Intel Xeon).", "PBEsol points that relax a cluster, with the search for lower states, in the DFT code, 2 runs (54 atoms): 90 to 219 s each on 16 vCPUs (AMD EPYC, AMD EPYC 9755).", "rev-vdW-DF2 points that relax a cluster, with the search for lower states, in the DFT code, 2 runs (54 atoms): 178 to 200 s each on 16 vCPUs (Intel Xeon, Intel Xeon 6975P-C).", "HSE06+D3(BJ) single point of a cluster on its slab, with the search for lower states, in the DFT code, 2 runs (54 atoms): 457 to 726 s each on 32 vCPUs (AMD EPYC, Intel Xeon).", "r²SCAN+rVV10 single points of a cluster lifted off its slab, with the search for lower states, in the DFT code, 2 runs (6 atoms): 242 to 568 s each on 8 vCPUs (AMD EPYC 9755, Intel Xeon)."]}